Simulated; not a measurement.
{"series": "Local modes of C_O–Lu_Hf in monoclinic HfO₂, by charge", "what_changes": "the charge", "about": "These values are gathered from the members' own records, and the series may have further members that aren't given here. A pair of members is compared in the methods that have both. The methods disagree on it if two put it in opposite orders, each by more than any stated margin, and it's otherwise too close to tell if one is within that margin. Signs are counted likewise. A percentage is null where the mean size is within the margin. Agreement between methods doesn't show that they're right.", "quantities": [{"quantity": "the harmonic wavenumber of the highest local vibrational mode of the defect's light atoms and their neighbours, in cm⁻¹", "methods_and_checks": ["Plane-wave PAW DFT in VASP, by finite displacements, in cells of 64 to 224 sites. Each method relaxes the defect itself, on one fixed lattice. A mode counts as local only outside the host's phonon bands, so a defect with none may still vibrate faster than one whose mode lies in a gap between them. Another method's value is for the mode that is highest in r²SCAN, though it may not be that method's own highest. It's r²SCAN's value times their ratio, which may be from a smaller cell or fewer k-points. A small v is a vacancy. For modes of heavier atoms, r²SCAN passed a check against 45 measured lines in semiconductors, with none in an oxide. It found no mode for one. Its harmonic values of the rest were 2.0% off on average and 9% at worst, and its changes between defects in one host were 8% off, with the right sign in 269 of the 270 that were over 3%. HSE06 was about 2% off, and PBEsol and RPBE 3 to 4% too low."], "members": [{"member": "0", "note": "In r²SCAN it lies 7% above the host's phonon bands. The light atom with the largest share is C (73%), which is nearest to O at 1.48 Å and Hf at 2.15 Å.", "r²SCAN": 875.0, "HSE06": 913.0, "PBEsol": 897.0, "RPBE": 872.0}, {"member": "+2", "note": "In r²SCAN it lies 31% above the host's phonon bands. The light atom with the largest share is C (61%), which is nearest to O at 1.37 Å and O at 1.43 Å.", "r²SCAN": 1074.0, "HSE06": 1126.0, "PBEsol": 1074.0, "RPBE": 1055.0}, {"member": "+3", "note": "In r²SCAN it lies 56% above the host's phonon bands. The light atom with the largest share is C (63%), which is nearest to O at 1.31 Å and O at 1.33 Å. Its form may be metastable in r²SCAN.", "r²SCAN": 1282.0, "HSE06": 1342.0, "PBEsol": 1261.0, "RPBE": 1255.0}], "agreement": {"margin": 10.0, "all methods": {"on_each_member's_sign": {"agree": 3, "disagree": 0}, "on_each_pair's_order": {"agree": 3, "disagree": 0}}, "HSE06 against r²SCAN": {"on_each_member's_sign": {"agree": 3, "disagree": 0}, "on_each_pair's_order": {"agree": 3, "disagree": 0}, "mean_difference": 50.0, "mean_absolute_difference_as_percent_of_the_mean_size": 4.6, "mean_absolute_difference_in_changes_between_members_as_percent_of_their_mean_size": 5.4}, "PBEsol against r²SCAN": {"on_each_member's_sign": {"agree": 3, "disagree": 0}, "on_each_pair's_order": {"agree": 3, "disagree": 0}, "mean_difference": 0.333, "mean_absolute_difference_as_percent_of_the_mean_size": 1.3, "mean_absolute_difference_in_changes_between_members_as_percent_of_their_mean_size": 10.6}, "RPBE against r²SCAN": {"on_each_member's_sign": {"agree": 3, "disagree": 0}, "on_each_pair's_order": {"agree": 3, "disagree": 0}, "mean_difference": -16.3, "mean_absolute_difference_as_percent_of_the_mean_size": 1.5, "mean_absolute_difference_in_changes_between_members_as_percent_of_their_mean_size": 5.9}}}]}